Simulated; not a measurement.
{"formula": "Ca2Cu2ZrS5", "space_group": "C2/m", "property": "Bader charges", "method": {"name": "r²SCAN, with Bader's analysis of the density", "program": "our DFT code", "known_error": "In our tests on over 100 crystals, our DFT code's and VASP's mean charges of an element differed by 0.01 e in the median, and by about 0.3 e at most, in perchlorates, where our DFT code's match a calculation with all the electrons."}, "notes": ["Sites are numbered by element in the order of the structure's list, and are given only where an element's atoms differ by 0.05 e or more.", "A Bader charge is not an oxidation state: in a salt it's usually smaller, and in an alloy it also counts how the atoms share the space.", "Our own script averages the atoms' charges, and gives any maximum of the density on a bond between two like atoms of a non-metal or metalloid to those atoms.", "The remaining notes are on the crystal's structure and ground state.", "r²SCAN puts Cu's and Ag's filled d levels too high, so such a compound's gap is typically 0.6 to 1.1 eV too narrow, and can close."], "structure": {"cell": {"a": 12.559, "b": 3.772, "c": 9.126, "beta": 116.22}, "sites": [["Ca", "4i", 0.1669, 0, 0.7043], ["Cu", "4i", 0.4376, 0, 0.7042], ["Zr", "2a", 0, 0, 0], ["S", "2d", 0, 0.5, 0.5], ["S", "4i", 0.1658, 0, 0.2961], ["S", "4i", 0.3827, 0, 0.0649]], "relaxed_in": "r²SCAN", "starting_structure": "a guess, made by putting other elements into a structure that a learned potential had relaxed, and scaling its cell"}, "values": {"mean_charges_e": {"Ca": 1.54, "Cu": 0.47, "Zr": 2.15, "S": -1.23}, "charges_of_unlike_sites_e": {"S1": -1.3, "S2": -1.2, "S3": -1.24}, "mean_basin_volumes_Å3": {"Ca": 13.6, "Cu": 12.7, "Zr": 12.4, "S": 25.8}}, "ground_state": {"method": "r²SCAN", "program": "our DFT code", "energy_above_hull_meV_per_atom": 11, "magnetic_order": "none"}, "run_times": {"this_property": ["Our DFT code, r²SCAN single point with Bader charges (10 atoms, 216 k-points): 36 s on 4 vCPUs (AMD EPYC)."]}}